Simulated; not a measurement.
{"formula": "RaGaSnH", "space_group": "P3m1", "property": "band gap", "method": {"name": "HSE06, without phonons or spin–orbit coupling, but for the values that name the coupling", "program": "dft", "known_error": "In our tests on 27 semiconductors to which it gave under 1 eV, HSE06 missed the measured gap by 0.2 eV on average."}, "notes": ["The change that spin–orbit coupling makes to the gap is from HSE06 made self-consistent with it.", "In our tests on 16 gaps under 4 eV, HSE06 with the coupling was 0.2 eV narrower than measured on average, and it can be 1 eV narrower in an ionic crystal.", "The remaining notes are on the crystal's structure and ground state.", "Nearly all the compounds of Ra from which the hull is built are copies of like elements' compounds, so a missing competing phase is likelier than usual."], "values": {"band_gap_eV": 0.69, "gap_type": "direct", "valence_top_at": "A", "conduction_bottom_at": "A", "least_direct_gap_eV": 0.69, "band_gap_with_spin_orbit_eV": 0.54, "least_direct_gap_with_spin_orbit_eV": 0.54}, "structure": {"cell": {"a": 4.599, "c": 5.518}, "sites": [["Ra", "1a", 0, 0, 0], ["Ga", "1b", "1/3", "2/3", 0.4262], ["Sn", "1c", "2/3", "1/3", 0.5416], ["H", "1b", "1/3", "2/3", 0.116]], "relaxed_in": "r²SCAN+rVV10", "starting_structure": "a guess, made by putting other elements into another crystal's structure, with its cell estimated from like compounds, by learned potentials and a fit to DFT's volumes"}, "ground_state": {"method": "r²SCAN+rVV10", "program": "dft", "energy_above_hull_meV_per_atom": 0, "band_gap_eV": 0.43, "band_gap_with_spin_orbit_eV": 0.3, "magnetic_order": "none"}, "notes_on_the_results": {"notes": ["The coupling changes the ground state's gap by at most a third, and on average narrows its direct gaps by under a third of the least one, so the bands are taken not to be inverted by it."]}, "run_times": {"this_property": ["HSE06 single point with band energies (4 atoms, 144 k-points, bands at 1 k-point): 16 s on 16 vCPUs (Intel Xeon).", "HSE06+SOC single point (4 atoms, 144 k-points): 45 min on 16 vCPUs (AMD EPYC).", "HSE06+SOC single point with band energies (4 atoms, 144 k-points, bands at 3 k-points): 45 min on 32 vCPUs (Intel Xeon).", "Together these used 36 vCPU-hours."]}}